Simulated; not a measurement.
{"formula": "RaTcF6", "space_group": "R-3m", "property": "effective masses", "method": {"name": "r²SCAN without spin–orbit coupling or phonons, as the bare bands' conductivity masses, averaged over each edge's carriers at 300 K", "program": "Our DFT code and BoltzTraP2 26.3.1"}, "notes": ["A carrier's mass is the harmonic mean over directions.", "The distance to the next band is the least at one k-point, among the states within 0.1 eV of the edge.", "The masses are averaged over magnetic domains.", "Spin–orbit coupling on its heavy atoms can change the masses markedly.", "The moments are held in their order, which a real crystal may have lost at 300 K. Another order, even of nearly the same energy, can halve or double a heavy mass.", "Values are capped at 50 mₑ. A heavier mass is only rough, and the interpolation's noise can make it far too light.", "The remaining notes are on the crystal's structure and ground state.", "Nearly all the compounds of Ra from which the hull is built are copies of like elements' compounds, so a missing competing phase is likelier than usual.", "r²SCAN can choose the wrong magnetic order, or give one to a crystal that really has none."], "caution": "Some of these results are doubtful; see the notes after them.", "structure": {"cell": {"a": 5.373, "c": 15.354}, "sites": [["Ra", "3a", 0, 0, 0], ["Tc", "3b", 0, 0, 0.5], ["F", "18h", 0.1681, 0.8319, 0.2431]], "relaxed_in": "r²SCAN", "starting_structure": "a guess, made by putting other elements into another crystal's structure, with its cell estimated from like compounds, by learned potentials and a fit to DFT's volumes"}, "values": {"electron_mass_mₑ": 40, "electron_masses_by_direction_mₑ": {"in the ab plane": 32, "along c": "over 50"}, "electron_density_of_states_mass_mₑ": 21, "effective_density_of_conduction_states_at_300_K_per_cm3": 2.5e+21, "distance_to_the_next_conduction_band_of_its_spin_eV": 0.0, "hole_mass_mₑ": 16, "hole_masses_by_direction_mₑ": {"in the ab plane": 13, "along c": 36}, "hole_density_of_states_mass_mₑ": 19, "effective_density_of_valence_states_at_300_K_per_cm3": 2.1e+21, "distance_to_the_next_valence_band_of_its_spin_eV": 0.09}, "ground_state": {"method": "r²SCAN", "program": "our DFT code", "energy_above_hull_meV_per_atom": 0, "magnetic_order": "antiferromagnetic"}, "repeats": [{"of": "a calculation of effective masses", "report": ["Carrier masses, on the structure that our DFT code relaxed, by BoltzTraP2 on VASP's bands in r²SCAN without spin–orbit coupling, whose gap is 2.68 eV. They are averaged over the carriers in all of a band edge's valleys at 300 K, with one relaxation time, and over magnetic domains.", "Electrons: 31.5 mₑ in the ab plane and 81 along c, with a harmonic mean of 39.5. Their density-of-states mass, with all bands and valleys, is 21.2 mₑ. At the edge's own wavevector, the next band of its spin lies 0.11 eV higher. Among the states within 0.1 eV of the edge, that vertical distance falls to zero.", "Holes: 12.6 mₑ in the ab plane and 35.9 along c, with a harmonic mean of 16.1. Their density-of-states mass, with all bands and valleys, is 18.9 mₑ. At the edge's own wavevector, the next band of its spin lies 0.15 eV lower. Among the states within 0.1 eV of the edge, that vertical distance falls to about 0.09 eV.", "A mass over 50 mₑ is only rough, and the interpolation's noise can make it far too light.", "The magnetic cell is twice as large as the crystal's primitive cell. That folds the bands, so the next band can be the same one, brought from another wavevector.", "Each run chooses its own uniform k-mesh, which here has 200 points, so part of any difference from another run may be the mesh's."], "run_times": {"this_calculation": ["BoltzTraP2, band interpolation and Boltzmann transport (16 atoms, 12 bands, 216 irreducible k-points): 7 s on 4 vCPUs (AMD EPYC)."]}}], "notes_on_the_results": {"notes": ["Electrons: 31.5 mₑ in the ab plane and 82 along c, with a harmonic mean of 39.6. Their density-of-states mass, with all bands and valleys, is 21.3 mₑ. At the edge's own wavevector, the next band of its spin lies 0.11 eV higher. Among the states within 0.1 eV of the edge, that vertical distance falls to zero.", "The magnetic cell is twice as large as the crystal's primitive cell. That folds the bands, so the next band can be the same one, brought from another wavevector.", "The remaining notes are on the crystal's structure and ground state.", "Without a U, the gap in r²SCAN of a compound with moments on an open d shell can be several times too narrow."], "on_the_method": {"known_error": "We have no test on magnets or on bands as narrow as its electrons' and holes', whose masses depend strongly on the functional, and whose real carriers often hop as small polarons."}}, "run_times": {"this_property": ["Our DFT code, r²SCAN single point with band energies, 5 runs (16 atoms, 200 k-points, spin-polarised): from 23 s (bands at 1 k-point) to 2.2 min (bands at 320 k-points) on 16 vCPUs, summing to 5.5 min.", "BoltzTraP2, band interpolation and Boltzmann transport (16 atoms, 12 bands, 209 irreducible k-points): 7 s on 4 vCPUs (AMD EPYC).", "Together these used 89 vCPU-minutes."]}}